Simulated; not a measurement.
{"series": "Paramagnetic pairs with Mg on a site of Ga in β-Ga₂O₃, at the charge 0", "what_changes": "its partner (a small v is a vacancy)", "about": "These values are gathered from the members' own records, and the series may have further members that aren't given here. A pair of members is compared in the methods that have both. The methods disagree on it if two put it in opposite orders, each by more than any stated margin, and it's otherwise too close to tell if one is within that margin. Signs are counted likewise. A percentage is null where the mean size is within the margin. Agreement between methods doesn't show that they're right.", "quantities": [{"quantity": "the principal hyperfine coupling of ⁶⁹Ga, for the shell and along the axis where it's largest in HSE06, in MHz", "methods_and_checks": ["These are calculated by DFT in VASP, in HSE06, a dielectric-dependent PBE0, r²SCAN and PBEsol, all at HSE06's static structure, with no spin–orbit coupling. Even in the hybrids, a small isotropic part can be off by tens of per cent or more for that reason, as each record's tests on radicals show. Each cell has one k-point. For the same spin density a coupling goes as 1/S. Against measured couplings, HSE06's median error in size was 7% for nuclei other than transition-metal guests' own, which passed our check, and 39% for those, which missed it: d³ and d⁵ ions were too small, and the d⁷ and d⁸ ions of Co, Ni and Cu too large."], "members": [{"member": "Al_Ga, S = 1/2", "note": "on site 2 of Ga's 2 kinds (6 O at a mean 2.00 Å in the crystal) and site 2 of Ga's 2 kinds (6 O at a mean 2.00 Å in the crystal)", "HSE06": -76.7, "DD-PBE0": -76.4, "r²SCAN": -75.6, "PBEsol": -57.8}, {"member": "C_O, S = 1/2", "note": "on site 1 of O's 3 kinds (3 Ga at a mean 1.91 Å in the crystal) and site 2 of Ga's 2 kinds (6 O at a mean 2.00 Å in the crystal)", "HSE06": -113.0, "DD-PBE0": -115.0, "r²SCAN": -124.0, "PBEsol": -87.8}, {"member": "Fe_Ga, S = 2", "note": "on site 2 of Ga's 2 kinds (6 O at a mean 2.00 Å in the crystal) and site 2 of Ga's 2 kinds (6 O at a mean 2.00 Å in the crystal)", "HSE06": 12.2, "DD-PBE0": 12.2, "r²SCAN": 12.2, "PBEsol": 12.6}, {"member": "In_Ga, S = 1/2", "note": "on site 2 of Ga's 2 kinds (6 O at a mean 2.00 Å in the crystal) and site 2 of Ga's 2 kinds (6 O at a mean 2.00 Å in the crystal)", "HSE06": -81.4, "DD-PBE0": -80.9, "r²SCAN": -80.8, "PBEsol": -60.4}, {"member": "Mg_Ga, S = 1", "note": "on site 1 of Ga's 2 kinds (4 O at a mean 1.84 Å in the crystal) and site 2 of Ga's 2 kinds (6 O at a mean 2.00 Å in the crystal)", "HSE06": -39.5, "DD-PBE0": -39.4, "r²SCAN": -40.1, "PBEsol": -34.7}, {"member": "S_O, S = 1/2", "note": "on site 1 of O's 3 kinds (3 Ga at a mean 1.91 Å in the crystal) and site 2 of Ga's 2 kinds (6 O at a mean 2.00 Å in the crystal); never the lowest charge", "HSE06": -51.9, "DD-PBE0": -52.2, "r²SCAN": -58.1, "PBEsol": -43.5}, {"member": "Zn_Ga, S = 1", "note": "on site 1 of Ga's 2 kinds (4 O at a mean 1.84 Å in the crystal) and site 2 of Ga's 2 kinds (6 O at a mean 2.00 Å in the crystal); another state is close", "HSE06": -38.8, "DD-PBE0": -38.7, "r²SCAN": -39.4, "PBEsol": -34.0}, {"member": "v_O, S = 1/2", "note": "on site 1 of O's 3 kinds (3 Ga at a mean 1.91 Å in the crystal) and site 2 of Ga's 2 kinds (6 O at a mean 2.00 Å in the crystal); never the lowest charge", "HSE06": 2572.0, "DD-PBE0": 2589.0, "r²SCAN": 2556.0, "PBEsol": 2184.0}], "agreement": {"margin": 1.0, "all methods": {"on_each_member's_sign": {"agree": 8, "disagree": 0}, "on_each_pair's_order": {"agree": 27, "disagree": 0, "too_close_to_tell": 1}}, "DD-PBE0 against HSE06": {"on_each_member's_sign": {"agree": 8, "disagree": 0}, "on_each_pair's_order": {"agree": 27, "disagree": 0, "too_close_to_tell": 1}, "mean_difference": 1.96, "mean_absolute_difference_as_percent_of_the_mean_size": 0.7, "mean_absolute_difference_in_changes_between_members_as_percent_of_their_mean_size": 0.7}, "r²SCAN against HSE06": {"on_each_member's_sign": {"agree": 8, "disagree": 0}, "on_each_pair's_order": {"agree": 27, "disagree": 0, "too_close_to_tell": 1}, "mean_difference": -4.09, "mean_absolute_difference_as_percent_of_the_mean_size": 1.2, "mean_absolute_difference_in_changes_between_members_as_percent_of_their_mean_size": 1.0}, "PBEsol against HSE06": {"on_each_member's_sign": {"agree": 8, "disagree": 0}, "on_each_pair's_order": {"agree": 27, "disagree": 0, "too_close_to_tell": 1}, "mean_difference": -38.1, "mean_absolute_difference_as_percent_of_the_mean_size": 15.8, "mean_absolute_difference_in_changes_between_members_as_percent_of_their_mean_size": 15.7}}}, {"quantity": "the principal hyperfine coupling of ¹⁷O, for the shell and along the axis where it's largest in HSE06, in MHz", "methods_and_checks": ["These are calculated by DFT in VASP, in HSE06, a dielectric-dependent PBE0, r²SCAN and PBEsol, all at HSE06's static structure, with no spin–orbit coupling. Even in the hybrids, a small isotropic part can be off by tens of per cent or more for that reason, as each record's tests on radicals show. Each cell has one k-point. For the same spin density a coupling goes as 1/S. Against measured couplings, HSE06's median error in size was 7% for nuclei other than transition-metal guests' own, which passed our check, and 39% for those, which missed it: d³ and d⁵ ions were too small, and the d⁷ and d⁸ ions of Co, Ni and Cu too large."], "members": [{"member": "Al_Ga, S = 1/2", "note": "on site 2 of Ga's 2 kinds (6 O at a mean 2.00 Å in the crystal) and site 2 of Ga's 2 kinds (6 O at a mean 2.00 Å in the crystal)", "HSE06": -307.0, "DD-PBE0": -312.0, "r²SCAN": -299.0, "PBEsol": -172.0}, {"member": "C_O, S = 1/2", "note": "on site 1 of O's 3 kinds (3 Ga at a mean 1.91 Å in the crystal) and site 2 of Ga's 2 kinds (6 O at a mean 2.00 Å in the crystal)", "HSE06": -62.3, "DD-PBE0": -62.4, "r²SCAN": -72.7, "PBEsol": -55.3}, {"member": "Fe_Ga, S = 2", "note": "on site 2 of Ga's 2 kinds (6 O at a mean 2.00 Å in the crystal) and site 2 of Ga's 2 kinds (6 O at a mean 2.00 Å in the crystal)", "HSE06": -30.2, "DD-PBE0": -30.3, "r²SCAN": -32.5, "PBEsol": -29.5}, {"member": "In_Ga, S = 1/2", "note": "on site 2 of Ga's 2 kinds (6 O at a mean 2.00 Å in the crystal) and site 2 of Ga's 2 kinds (6 O at a mean 2.00 Å in the crystal)", "HSE06": -310.0, "DD-PBE0": -315.0, "r²SCAN": -306.0, "PBEsol": -173.0}, {"member": "Mg_Ga, S = 1", "note": "on site 1 of Ga's 2 kinds (4 O at a mean 1.84 Å in the crystal) and site 2 of Ga's 2 kinds (6 O at a mean 2.00 Å in the crystal)", "HSE06": -149.0, "DD-PBE0": -152.0, "r²SCAN": -156.0, "PBEsol": -103.0}, {"member": "S_O, S = 1/2", "note": "on site 1 of O's 3 kinds (3 Ga at a mean 1.91 Å in the crystal) and site 2 of Ga's 2 kinds (6 O at a mean 2.00 Å in the crystal); never the lowest charge", "HSE06": -176.0, "DD-PBE0": -177.0, "r²SCAN": -184.0, "PBEsol": -151.0}, {"member": "Zn_Ga, S = 1", "note": "on site 1 of Ga's 2 kinds (4 O at a mean 1.84 Å in the crystal) and site 2 of Ga's 2 kinds (6 O at a mean 2.00 Å in the crystal); another state is close", "HSE06": -152.0, "DD-PBE0": -154.0, "r²SCAN": -157.0, "PBEsol": -104.0}, {"member": "v_O, S = 1/2", "note": "on site 1 of O's 3 kinds (3 Ga at a mean 1.91 Å in the crystal) and site 2 of Ga's 2 kinds (6 O at a mean 2.00 Å in the crystal); never the lowest charge", "HSE06": -71.8, "DD-PBE0": -72.3, "r²SCAN": -72.9, "PBEsol": -65.3}], "agreement": {"margin": 1.0, "all methods": {"on_each_member's_sign": {"agree": 8, "disagree": 0}, "on_each_pair's_order": {"agree": 25, "disagree": 0, "too_close_to_tell": 3}}, "DD-PBE0 against HSE06": {"on_each_member's_sign": {"agree": 8, "disagree": 0}, "on_each_pair's_order": {"agree": 28, "disagree": 0}, "mean_difference": -2.09, "mean_absolute_difference_as_percent_of_the_mean_size": 1.3, "mean_absolute_difference_in_changes_between_members_as_percent_of_their_mean_size": 1.9}, "r²SCAN against HSE06": {"on_each_member's_sign": {"agree": 8, "disagree": 0}, "on_each_pair's_order": {"agree": 26, "disagree": 0, "too_close_to_tell": 2}, "mean_difference": -2.73, "mean_absolute_difference_as_percent_of_the_mean_size": 3.6, "mean_absolute_difference_in_changes_between_members_as_percent_of_their_mean_size": 6.0}, "PBEsol against HSE06": {"on_each_member's_sign": {"agree": 8, "disagree": 0}, "on_each_pair's_order": {"agree": 26, "disagree": 0, "too_close_to_tell": 2}, "mean_difference": 50.6, "mean_absolute_difference_as_percent_of_the_mean_size": 32.2, "mean_absolute_difference_in_changes_between_members_as_percent_of_their_mean_size": 49.8}}}]}